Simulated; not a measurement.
{"property": "nucleation of a metal on a surface: a small cluster, flat against heaped", "metal": "Co", "atoms": 3, "substrate": "bare Si(100), with buckled dimers (p(2×2))", "series": ["Co clusters on bare Si(100), with buckled dimers (p(2×2)), by the number of atoms", "Clusters of 3 atoms on bare Si(100), with buckled dimers (p(2×2)), by the metal", "Clusters of 3 Co atoms, by the substrate"], "slab": "The slab was cut from the bulk crystal, with 7 atomic layers and an H-capped back. The lowest 2 layers and their H are held. Its cell has 72 atoms. The p(2×2) buckling stands in for the real face's closely related c(4×2).", "method": "Plane-wave PAW DFT, with a dipole correction, a 2×2 k-mesh shifted off Γ and 0.03 eV of Gaussian smearing, from which the energies are extrapolated to none. r²SCAN+rVV10 (cutoff 510 eV) chose the structures. PBEsol (510 eV) and rev-vdW-DF2 (510 eV) relaxed those again wherever they give a value, with no wider search. All are on r²SCAN+rVV10's lattice. In the DFT code each final energy had a search for lower electronic states with collinear spins, which doesn't try every magnetic order. There is no spin–orbit, zero-point or thermal term, and no vibrations were calculated. The free atom is in each method's lowest state, which needn't be the real atom's.", "search": "The learned potentials PET-MAD-S v1.6.0 and PET-OMat-S v1.0.0 (with D3) and a third one relaxed 434 random, grown and altered starts, some of them as deep as the lone adatom, and any that split or came within 4.3 Å of its periodic image was dropped. r²SCAN+rVV10 at 450 eV on a 1×1 k-mesh shifted off Γ began to relax 38 of their low structures, and went on with 20, of which 7 had the full settings. A potential also chose some of the relaxations' steps, but every structure here ends on DFT's own forces (at most 0.06 eV/Å, or 0.08 in the other relaxed methods). The lone adatom was relaxed from a structure that another search had found.", "definitions": "A cluster is heaped if an atom sits on top of others, or stands over 1.2 Å above one and clearly further from the slab, so an upright one counts. Any other is called flat, and can be tilted, puckered or even three-dimensional. Either may be a saddle. One under which a bond of the slab has parted counts apart, as reacted. Reactions, alloying and defects weren't searched for. But for their difference, the energies are of the lower of flat and heaped, and a positive binding is a gain.", "known_errors": "This method missed our own marks against measurements. In r²SCAN+rVV10, dimers' binding on metals had a median error of 47% (0.09 eV; always guessing the measured median gives 34%), too strong in 6 of 14, with the right sign in 10 of 11 changes over 0.1 eV. Lone atoms' binding, nearly all on metals, had a median error of 26% (0.53 eV; always guessing the measured median gives 15%), too strong in 21 of 26, with the right sign in 48 of 62 changes over 0.1 eV. Whether the flat cluster of six is the lower gave the observed wetting in 50 of 59 pairs, and wrongly said 'wets' in 9 and 'does not wet' in 0, while guessing that metals alone are wetted gets 50. No nitride, silica or passivated face was among these. A search of twice the effort from another seed, on 25 random pairs of this sort, ended over 0.1 eV lower for 8 of 129 structures and as much higher for 1 (by at most 1.2 eV, or 11% of that one's binding against free atoms). It found 6 forms that the first hadn't, and missed 3. With a denser mesh (and a metal one layer thicker) or a wider sheet, the binding per atom of 12 clusters of four against free atoms moved by at most 0.09 eV (2%). Heaped less flat moved by at most 0.11 eV (10% of its mean size), but for one case whose new search missed the lowest heap, by 2.0 eV.", "doubts": ["Some of these results are doubtful; see the notes after them."], "note": "Its flat form's atoms differ in height by 1.4 Å, so that form isn't a level layer.", "energies_eV": {"heaped less flat, for the whole cluster (positive if flat is lower)": {"r²SCAN+rVV10": 1.86, "rev-vdW-DF2": 2.07}, "binding per atom, against lone adatoms": {"r²SCAN+rVV10": -0.77, "PBEsol": -0.57, "rev-vdW-DF2": -0.57}, "binding of the last atom, against a lone adatom": {"r²SCAN+rVV10": -0.49, "rev-vdW-DF2": 0.11}, "energy per atom over the bulk metal": {"r²SCAN+rVV10": 0.37, "PBEsol": -0.19, "rev-vdW-DF2": 0.2}, "binding per atom, against free atoms": {"r²SCAN+rVV10": 4.52, "PBEsol": 6.01, "rev-vdW-DF2": 4.97}}, "agreement_on_the_sign": {"heaped less flat, for the whole cluster (positive if flat is lower)": "all 2 methods agree", "binding per atom, against lone adatoms": "all 3 methods agree"}, "changes_of_form": ["In PBEsol the heaped cluster became flat."], "reacted_over_the_lowest_intact_in_r²SCAN+rVV10_eV": -0.51, "structures_in_r²SCAN+rVV10": {"surface_cell_ang": [[10.87, 0.0], [0.0, 10.87]], "flat": {"shape": "planar", "raised_atoms": 0, "distances_between_neighbours_ang": [2.45, 2.45], "each_atom's_nearest_in_the_slab_ang": ["Si 2.32, Si 2.34, Si 2.37, Si 2.42, Si 2.43, Si 2.46", "Si 2.23, Si 2.31, Si 2.32, Si 2.34, Si 2.38, Si 2.44", "Si 2.23, Si 2.28, Si 2.33, Si 2.34, Si 2.43, Si 2.52"], "heights_over_the_clean_slab's_highest_atom_but_H_ang": [-1.79, -3.17, -3.16], "largest_move_of_a_slab_atom_but_H_ang": 1.07, "atoms'_Hirshfeld_moments_muB": [0.6, 0.3, 0.0], "moment_of_the_cell_muB": 1.0, "highest_filled_and_lowest_empty_level_on_the_mesh_from_the_vacuum_eV": [-4.74, -4.49], "binding_within_the_cluster_lifted_off_and_frozen_eV": 3.54, "binding_of_that_frozen_cluster_to_the_slab_eV": 10.02, "distance_to_its_periodic_image_ang": 7.6, "atoms_from_its_middle_ang": ["Co 0.06 0.12 0.92", "Co -1.81 0.89 -0.46", "Co 1.75 -1.01 -0.46"], "nearest_slab_atoms_ang": ["Si 0.01 0.01 -1.42", "Si 2.74 -2.79 -1.48", "Si -2.67 0.34 1.61", "Si 1.78 1.44 0.10", "Si -2.72 2.79 -1.45", "Si 4.03 -1.32 -0.06", "Si 2.57 -0.30 1.62", "Si -1.82 -1.39 0.08", "Si -0.18 2.44 1.29", "Si -4.09 1.38 -0.04", "Si 0.75 -0.88 3.01", "Si -0.88 0.96 2.99", "Si 1.36 -1.36 -2.83", "Si -1.37 1.36 -2.82", "Si 0.16 -2.33 1.21", "Si 1.35 -4.01 -0.04", "Si -1.38 4.08 -0.01"]}, "heaped": {"shape": "planar", "raised_atoms": 1, "distances_between_neighbours_ang": [2.38, 2.51], "each_atom's_nearest_in_the_slab_ang": ["Si 2.20, Si 2.28, Si 2.30, Si 2.33, Si 2.40", "Si 2.23, Si 2.28, Si 2.36, Si 2.46, Si 2.48, Si 2.49", "Si 2.22, Si 2.37, Si 2.44"], "heights_over_the_clean_slab's_highest_atom_but_H_ang": [-2.3, -3.08, -1.1], "largest_move_of_a_slab_atom_but_H_ang": 0.27, "atoms'_Hirshfeld_moments_muB": [0.7, 0.7, 1.4], "moment_of_the_cell_muB": 3.0, "highest_filled_and_lowest_empty_level_on_the_mesh_from_the_vacuum_eV": [-5.14, -4.85], "binding_within_the_cluster_lifted_off_and_frozen_eV": 3.47, "binding_of_that_frozen_cluster_to_the_slab_eV": 8.23, "distance_to_its_periodic_image_ang": 8.3, "atoms_from_its_middle_ang": ["Co 1.44 -1.17 -0.14", "Co -1.44 0.87 -0.92", "Co 0.00 0.30 1.06"], "nearest_slab_atoms_ang": ["Si 0.71 -2.98 0.87", "Si -1.59 1.83 1.35", "Si -3.65 1.11 -0.77", "Si -2.29 2.58 -2.15", "Si 3.38 -0.32 0.70", "Si 0.54 -0.15 -2.00", "Si -0.83 -1.52 -0.55", "Si -2.26 -0.39 0.90", "Si 1.91 1.15 -0.52", "Si 0.57 2.66 0.71", "Si -0.92 1.16 -3.41", "Si 2.43 -1.99 2.20", "Si -0.83 3.83 -0.81", "Si 3.16 -2.94 -2.13", "Si 1.86 -4.33 -0.77", "Si 4.59 -1.64 -0.84", "Si 1.81 -1.55 -3.44"]}, "reacted": {"shape": "planar", "distances_between_neighbours_ang": [2.58, 2.67], "each_atom's_nearest_in_the_slab_ang": ["Si 2.23, Si 2.28, Si 2.30, Si 2.33, Si 2.40, Si 2.50", "Si 2.24, Si 2.32, Si 2.38, Si 2.46, Si 2.47, Si 2.50", "Si 2.12, Si 2.14, Si 2.20, Si 2.28, Si 2.39"], "heights_over_the_clean_slab's_highest_atom_but_H_ang": [-1.92, -3.0, -0.77], "slab_bonds_parted": {"Si–Si": 2}, "largest_move_of_a_slab_atom_but_H_ang": 0.94, "atoms'_Hirshfeld_moments_muB": [-0.1, 0.9, 0.1], "moment_of_the_cell_muB": 1.0, "highest_filled_and_lowest_empty_level_on_the_mesh_from_the_vacuum_eV": [-4.9, -4.47], "distance_to_its_periodic_image_ang": 8.4, "atoms_from_its_middle_ang": ["Co 1.26 0.22 -0.02", "Co -0.83 1.27 -1.11", "Co -0.44 -1.49 1.13"], "nearest_slab_atoms_ang": ["Si -1.28 -3.40 1.45", "Si 1.26 -2.18 0.02", "Si -1.86 0.11 0.62", "Si 2.76 1.75 -0.65", "Si -1.85 2.84 -2.33", "Si 3.40 -0.26 0.61", "Si -0.64 -1.19 -1.13", "Si 0.94 0.03 -2.29", "Si 0.70 2.42 0.51", "Si -3.19 1.41 -0.85", "Si 1.66 -0.96 2.16", "Si 0.01 0.76 2.08", "Si -0.43 1.43 -3.65", "Si -2.83 -1.70 2.09", "Si -0.49 4.06 -0.79"]}}, "lone_adatom": {"binding_against_the_free_atom_eV": {"r²SCAN+rVV10": 5.29, "PBEsol": 6.58, "rev-vdW-DF2": 5.53}, "in_r²SCAN+rVV10": {"each_atom's_nearest_in_the_slab_ang": ["Si 2.25, Si 2.32, Si 2.41, Si 2.42, Si 2.45, Si 2.45"], "heights_over_the_clean_slab's_highest_atom_but_H_ang": [-1.94], "largest_move_of_a_slab_atom_but_H_ang": 0.95, "atoms'_Hirshfeld_moments_muB": [0.8], "moment_of_the_cell_muB": 1.0, "highest_filled_and_lowest_empty_level_on_the_mesh_from_the_vacuum_eV": [-5.26, -4.6]}}, "free_atom's_unpaired_electrons": {"r²SCAN+rVV10": 3.0, "PBEsol": 3.0, "rev-vdW-DF2": 3.0, "HSE06+D3(BJ)": 3.0}, "bulk_metal_cohesive_energy_eV": {"r²SCAN+rVV10": 4.89, "PBEsol": 5.82, "rev-vdW-DF2": 5.17}, "fcc_Co_over_the_hcp_that_is_the_reference_eV": {"r²SCAN+rVV10": -0.04, "PBEsol": 0.02, "rev-vdW-DF2": 0.02}, "clean_slab_in_r²SCAN+rVV10": {"band_edges_from_the_vacuum_on_a_2x2_mesh_through_Gamma_eV": [-5.36, -4.98]}, "other_runs": "Those of the lone adatom, the clean slab and the other references are in this pair's record of two atoms, and each smaller cluster's in its own.", "notes_on_the_results": {"doubts": ["Under the lone adatom, a slab atom over 4.5 Å away moved by 0.8 Å, so its energy may include a change of the surface itself.", "The lone adatom lies 1.9 Å below the slab's highest atom but H, and so in the surface or a hollow of it.", "An atom of the flat cluster of 2 lies 1.9 Å below the slab's highest atom but H, and so in the surface or a hollow of it.", "An atom of the heaped cluster of 2 lies 1.8 Å below the slab's highest atom but H, and so in the surface or a hollow of it.", "An atom of the flat cluster lies 3.2 Å below the slab's highest atom but H, and so in the surface or a hollow of it.", "An atom of the heaped cluster lies 3.1 Å below the slab's highest atom but H, and so in the surface or a hollow of it.", "The cluster that the energies use lies wholly beneath the slab's top layer, so they say nothing of how the metal binds to this surface or wets it.", "With 2 and 3 Co a reacted structure lies lower in r²SCAN+rVV10, so the intact ones that the energies use are only metastable.", "The program questioned the state or energy of the lone adatom in HSE06+D3(BJ) (dispersion_reference_change), the flat cluster of 2 in HSE06+D3(BJ) (dispersion_reference_change), the heaped cluster of 2 in HSE06+D3(BJ) (dispersion_reference_change) and the clean slab in HSE06+D3(BJ) (dispersion_reference_change)."]}, "run_times": ["relaxations with a learned potential, and not DFT, 4 runs (75 atoms): 1 to 18 s each on one shared H100.", "search for a cluster's structures on the learned potential PET-MAD-S v1.6.0 (75 atoms): 682 s on 8 vCPUs (AMD EPYC).", "search for a cluster's structures on the learned potential PET-OMat-S v1.0.0 (75 atoms): 297 s on 8 vCPUs (AMD EPYC).", "r²SCAN+rVV10 points of a first look at a cluster, in the DFT code, 9 runs (75 atoms): 53 to 267 s each on 8 vCPUs (AMD EPYC, Intel Xeon).", "r²SCAN+rVV10 points of a first look at a cluster (first steps chosen on PET-OMat-S v1.0.0, corrected to them), in the DFT code, 9 runs (75 atoms): 89 to 224 s each on 8 vCPUs (AMD EPYC, Intel Xeon).", "r²SCAN+rVV10 points of a first look at a cluster (first steps chosen on PET-MAD-S v1.6.0, corrected to them), in the DFT code, 7 runs (75 atoms): 59 to 170 s each on 8 vCPUs (AMD EPYC, Intel Xeon).", "r²SCAN+rVV10 points that relax a cluster, in the DFT code, 3 runs (75 atoms): 75 to 119 s each on 8 vCPUs (AMD EPYC).", "r²SCAN+rVV10 points that relax a cluster (first steps chosen on PET-MAD-S v1.6.0, corrected to them), in the DFT code, 3 runs (75 atoms): 93 to 132 s each on 8 vCPUs (AMD EPYC).", "r²SCAN+rVV10 points that relax a cluster (first steps chosen on PET-OMat-S v1.0.0, corrected to them), in the DFT code, 6 runs (75 atoms): 103 to 511 s each on 8 vCPUs (AMD EPYC, Intel Xeon).", "r²SCAN+rVV10 points that relax a cluster, with the search for lower states, in the DFT code (75 atoms): 466 s on 16 vCPUs (AMD EPYC).", "r²SCAN+rVV10 points that relax a cluster, with the search for lower states (first steps chosen on PET-MAD-S v1.6.0, corrected to them), in the DFT code (75 atoms): 384 s on 16 vCPUs (AMD EPYC).", "r²SCAN+rVV10 points that relax a cluster, with the search for lower states (first steps chosen on PET-OMat-S v1.0.0, corrected to them), in the DFT code, 2 runs (75 atoms): 210 to 417 s each on 16 vCPUs (AMD EPYC).", "search for a cluster's structures at the lone adatom's depth, on the learned potential PET-MAD-S v1.6.0, 4 runs (75 atoms): 121 to 167 s each on 16 vCPUs (AMD EPYC, Intel Xeon).", "search for a cluster's structures at the lone adatom's depth, on the learned potential PET-OMat-S v1.0.0, 4 runs (75 atoms): 71 to 92 s each on 16 vCPUs (AMD EPYC).", "r²SCAN+rVV10 points of a first look at a cluster (first steps chosen on PET-MAD-S v1.6.0, corrected to them), in the DFT code, 6 runs (75 atoms): 18 to 35 s each on one H100.", "r²SCAN+rVV10 points of a first look at a cluster (first steps chosen on PET-OMat-S v1.0.0, corrected to them), in the DFT code, 6 runs (75 atoms): 17 to 24 s each on one H100.", "r²SCAN+rVV10 points that relax a cluster (first steps chosen on PET-MAD-S v1.6.0, corrected to them), in the DFT code, 4 runs (75 atoms): 19 to 29 s each on one H100.", "r²SCAN+rVV10 points that relax a cluster (first steps chosen on PET-OMat-S v1.0.0, corrected to them), in the DFT code, 3 runs (75 atoms): 16 to 25 s each on one H100.", "r²SCAN+rVV10 points that relax a cluster, with the search for lower states (first steps chosen on PET-MAD-S v1.6.0, corrected to them), in the DFT code, 2 runs (75 atoms): 38 to 40 s each on one H100.", "r²SCAN+rVV10 points that relax a cluster, with the search for lower states (first steps chosen on PET-OMat-S v1.0.0, corrected to them), in the DFT code (75 atoms): 26 s on one H100.", "PBEsol points that relax a cluster, with the search for lower states (first steps chosen on PET-MAD-S v1.6.0, corrected to them), in the DFT code (75 atoms): 26 s on one H100.", "rev-vdW-DF2 points that relax a cluster, with the search for lower states (first steps chosen on PET-MAD-S v1.6.0, corrected to them), in the DFT code (75 atoms): 32 s on one H100.", "r²SCAN+rVV10 single points of a cluster lifted off its slab, with the search for lower states, in the DFT code (3 atoms): 30 s on one H100.", "PBEsol points that relax a cluster, with the search for lower states (first steps chosen on PET-MAD-S v1.6.0, corrected to them), in the DFT code (75 atoms): 208 s on 16 vCPUs (AMD EPYC).", "rev-vdW-DF2 points that relax a cluster, with the search for lower states (first steps chosen on PET-MAD-S v1.6.0, corrected to them), in the DFT code (75 atoms): 222 s on 16 vCPUs (AMD EPYC).", "r²SCAN+rVV10 single points of a cluster lifted off its slab, with the search for lower states, in the DFT code (3 atoms): 310 s on 8 vCPUs (AMD EPYC).", "r²SCAN+rVV10 points that relax a cluster, with the search for lower states, in the DFT code (75 atoms): 32 s on one H100."]}